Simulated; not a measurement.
{"formula": "CaPtAl4Ge2", "space_group": "R-3m", "property": "orbital make-up of the electronic states", "method": {"name": "r²SCAN, with Löwdin's projections of the states", "program": "our DFT code", "known_error": "In our tests on 61 crystals, our DFT code and VASP agreed within 0.05 eV on a centre and 1 point on a share nine times in ten, but another choice of orbitals often changes a share by 10 to 60% of itself, and typically moves a centre by 0.1 eV, or by 0.3 for an early metal's d and 0.7 for a metal's p."}, "notes": ["Our DFT code projects the states on free atoms' orbitals, made orthogonal by Löwdin's method, and our own script averages over energy, so counts and shares are approximate.", "A shell's centre is the mean energy of the middle 80% of its filled states, over all its element's atoms, and its marks are the means around their 10% and 90% points. Its count includes its share of the bonds, so a formally empty shell has one too.", "Energies are from the Fermi level, and states are counted down to −12 eV, or −17 for Al 3p, Ge 4s and Ge 4p. A shell may have gaps between its marks, so its centre is a mean and needn't be a level. Weight in a distant band can pull a mark far out, and the centre too.", "Densities of states are of both spins, and are converged to about 5%, except beside narrow peaks and in dips. Those at the Fermi level are averaged over about 0.1 eV, so beside a steep edge they take in its tail.", "The rest of the states lies in shells that aren't named, such as most elements' outer s, or in no orbital, as between the atoms. Most metals' empty p shells aren't projected on, so their neighbours' counts and shares take in part of that weight.", "The empty d shell of Ca is projected on for the shares, and not for the counts.", "The d shell of Ca is wide enough to take in part of the neighbours' states, so its weight at the Fermi level can be too high.", "These states are calculated without spin–orbit coupling, which would split Pt 5d."], "values": {"filled_shells": {"Pt 5d": {"electrons_per_atom": 9.1, "centre_eV": -4.48, "lower_mark_eV": -5.8, "upper_mark_eV": -2.7}, "Al 3p": {"electrons_per_atom": 2.0, "centre_eV": -4.0, "lower_mark_eV": -9.0, "upper_mark_eV": -0.7}, "Ge 4s": {"electrons_per_atom": 1.4, "centre_eV": -8.36, "lower_mark_eV": -10.2, "upper_mark_eV": -3.8}, "Ge 4p": {"electrons_per_atom": 3.5, "centre_eV": -2.39, "lower_mark_eV": -5.4, "upper_mark_eV": -0.6}}, "states_at_the_fermi_level_per_eV_per_atom": 0.3, "mean_states_per_eV_per_atom_in_ranges_from_the_fermi_level": {"−1.5 to 0 eV": 0.39, "−0.3 to 0 eV": 0.34, "0 to 0.3 eV": 0.25, "0 to 1.5 eV": 0.16}, "shares_at_the_fermi_level_percent": {"Al 3p": 40, "Ge 4p": 34, "Ca 3d": 8, "Pt 5d": 4, "Ge 4s": 1, "the rest": 13}, "states_at_the_fermi_level_per_eV_per_atom_of_its_element": {"Ca 3d": 0.19, "Pt 5d": 0.089, "Al 3p": 0.24, "Ge 4s": 0.007, "Ge 4p": 0.4}}, "structure": {"cell": {"a": 4.144, "c": 32.016}, "sites": [["Ca", "3a", 0, 0, 0], ["Pt", "3b", 0, 0, 0.5], ["Al", "6c", 0, 0, 0.194], ["Al", "6c", 0, 0, 0.42], ["Ge", "6c", 0, 0, 0.2747]], "relaxed_in": "r²SCAN", "starting_structure": "a guess, made by putting other elements into another crystal's structure, and relaxing or resizing it with learned potentials"}, "ground_state": {"method": "r²SCAN", "program": "our DFT code", "energy_above_hull_meV_per_atom": 0, "magnetic_order": "none"}, "notes_on_the_results": {"notes": ["Within 1.5 eV of the Fermi level the density of states, per eV and atom and averaged over about 0.1 eV, is highest (0.51) at the lower end of that range. Within 1.5 eV of the Fermi level it is lowest (0.10) at +0.95 eV."]}, "run_times": {"this_property": ["Our DFT code, r²SCAN single point with density of states, 2 runs (8 atoms, 10×10×10 k-mesh, 18×18×18 k-mesh for the density of states): 23 to 26 s each on 16 vCPUs (AMD EPYC).", "Of these, the runs added for the analysis of the shells (methods run: r²SCAN) used 6.9 vCPU-minutes.", "Of these, the runs added for the analysis of the Fermi level (methods run: r²SCAN) used 6.1 vCPU-minutes.", "A calculation may also rest on runs that weren't added for it."]}}